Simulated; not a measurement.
{"formula": "La2Ru3RhGe4", "space_group": "P-4m2", "property": "orbital make-up of the electronic states", "method": {"name": "r²SCAN, with Löwdin's projections of the states", "program": "our DFT code", "known_error": "In our tests on 61 crystals, our DFT code and VASP agreed within 0.05 eV on a centre and 1 point on a share nine times in ten, but another choice of orbitals often changes a share by 10 to 60% of itself, and typically moves a centre by 0.1 eV, or by 0.3 for an early metal's d and 0.7 for a metal's p."}, "notes": ["Our DFT code projects the states on free atoms' orbitals, made orthogonal by Löwdin's method, and our own script averages over energy, so counts and shares are approximate.", "A shell's centre is the mean energy of the middle 80% of its filled states, over all its element's atoms, and its marks are the means around their 10% and 90% points. Its count includes its share of the bonds, so a formally empty shell has one too.", "Energies are from the Fermi level, and states are counted down to −12 eV, or −17 for La 5d, Ge 4s and Ge 4p. A shell may have gaps between its marks, so its centre is a mean and needn't be a level. Weight in a distant band can pull a mark far out, and the centre too.", "Densities of states are of both spins, and are converged to about 5%, except beside narrow peaks and in dips. Those at the Fermi level are averaged over about 0.1 eV, so beside a steep edge they take in its tail.", "The rest of the states lies in shells that aren't named, such as most elements' outer s, or in no orbital, as between the atoms. Most metals' empty p shells aren't projected on, so their neighbours' counts and shares take in part of that weight.", "The d shell of La is wide enough to take in part of the neighbours' states, so its weight in the filled states and at the Fermi level can be too high.", "The f shell of La is empty in the free atom, so its count is mixed in from other states, and its weight in the filled states and at the Fermi level depends much on the projection."], "structure": {"cell": {"a": 4.278, "c": 10.272}, "sites": [["La", "2g", 0, 0.5, 0.2453], ["Ru", "1a", 0, 0, 0], ["Ru", "1b", 0.5, 0.5, 0], ["Ru", "1c", 0.5, 0.5, 0.5], ["Rh", "1d", 0, 0, 0.5], ["Ge", "2g", 0, 0.5, 0.6167], ["Ge", "2g", 0, 0.5, 0.887]], "relaxed_in": "r²SCAN", "starting_structure": "a guess, made by putting other elements into another crystal's structure, and relaxing or resizing it with learned potentials"}, "values": {"filled_shells": {"La 5d": {"electrons_per_atom": 2.0, "centre_eV": -2.75, "lower_mark_eV": -7.8, "upper_mark_eV": -0.4}, "La 4f": {"electrons_per_atom": 0.2, "centre_eV": -1.93, "lower_mark_eV": -5.0, "upper_mark_eV": -0.3}, "Ru 4d": {"electrons_per_atom": 7.5, "centre_eV": -2.31, "lower_mark_eV": -4.7, "upper_mark_eV": -0.8}, "Rh 4d": {"electrons_per_atom": 8.3, "centre_eV": -2.93, "lower_mark_eV": -4.8, "upper_mark_eV": -1.4}, "Ge 4s": {"electrons_per_atom": 1.3, "centre_eV": -9.24, "lower_mark_eV": -10.2, "upper_mark_eV": -5.5}, "Ge 4p": {"electrons_per_atom": 2.7, "centre_eV": -3.42, "lower_mark_eV": -5.5, "upper_mark_eV": -1.2}}, "states_at_the_fermi_level_per_eV_per_atom": 0.41, "mean_states_per_eV_per_atom_in_ranges_from_the_fermi_level": {"−1.5 to 0 eV": 0.77, "−0.3 to 0 eV": 0.4, "0 to 0.3 eV": 0.44, "0 to 1.5 eV": 0.55}, "shares_at_the_fermi_level_percent": {"Ru 4d": 33, "La 5d": 28, "Ge 4p": 19, "Rh 4d": 6, "La 4f": 3, "Ge 4s": 3, "the rest": 8}, "states_at_the_fermi_level_per_eV_per_atom_of_its_element": {"La 5d": 0.57, "La 4f": 0.067, "Ru 4d": 0.45, "Rh 4d": 0.25, "Ge 4s": 0.028, "Ge 4p": 0.19}}, "ground_state": {"method": "r²SCAN", "program": "our DFT code", "energy_above_hull_meV_per_atom": 0, "magnetic_order": "none"}, "notes_on_the_results": {"notes": ["Within 1.5 eV of the Fermi level the density of states, per eV and atom and averaged over about 0.1 eV, is highest (1.31) at −1.45 eV. Within 1.5 eV of the Fermi level it is lowest (0.32) at +0.50 eV."]}, "run_times": {"this_property": ["Our DFT code, r²SCAN single point with density of states (10 atoms, 256 k-points, 1,575-point k-mesh for the density of states): 34 s on 16 vCPUs (AMD EPYC)."]}}